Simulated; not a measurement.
{"formula": "SnIrS", "space_group": "P2_1/c", "property": "phonon spectrum", "method": {"name": "harmonic phonons by finite displacements in r²SCAN", "program": "The DFT code for the forces and phonopy 4.13 for the interpolation, with our own scripts for the force constants and sums", "known_error": "In our tests of r²SCAN on insulators without moments, the highest optical frequency at Γ, without any longitudinal shift, was typically 1.3% from the measured one (91 crystals) and the entropy at 298 K 1.2% (62), with nine in ten within about 6 and 4%, but one soft polar mode was 30% too low."}, "notes": ["The force constants are from frozen waves at 8 distinct wavevectors, on a superlattice that is at least 12 Å across.", "The LO–TO splitting is from Born charges and ε∞ found by perturbation theory with r²SCAN.", "The sums over the modes are given whether or not the crystal survives to each temperature, and leave out anharmonicity and thermal expansion.", "An instability between the calculated wavevectors could be missed, as could a weak one to a uniform strain.", "The Debye temperature is that of a Debye spectrum with the same mean frequency, and can lie far from the usual one, which rests on the sound waves.", "The dispersion's lines are in the reciprocal axes of the conventional cell, and run from Γ up to the wave that doubles the primitive cell. A point with * is interpolated, which is least sure for the lowest branches, and can make a real mode imaginary. At ζ = 0 the longitudinal modes have their shift for that direction.", "Wavevectors q are in the reciprocal axes of the conventional cell.", "The values leave out spin–orbit coupling."], "caution": "The crystal's structure or ground state is in some doubt; see the notes after the results.", "values": {"has_imaginary_modes": false, "highest_frequency_cm-1": 327, "optical_frequencies_at_gamma_cm-1": [82, 82, 96, 100, 105, 108, 121, 131, 131, 147, 152, 156, 160, 164, 169, 171, 177, 219, 228, 229, 238, 246, 249, 268, 286, 289, 290, 296, 302, 303, 309, 318, 327], "frequencies_at_zone_boundary_cm-1": {"q = (0, 0, 1/2)": [56, 56, 68, 68, 97, 97, 104, 104, 116, 116, 118, 118, 150, 150, 159, 159, 163, 163, 184, 184, 235, 235, 241, 241, 252, 252, 282, 282, 288, 288, 302, 302, 309, 309, 316, 316], "q = (1/2, 0, 0)": [60, 61, 63, 69, 95, 102, 107, 112, 116, 117, 118, 128, 140, 151, 153, 164, 166, 170, 174, 196, 225, 232, 235, 236, 238, 267, 268, 290, 290, 295, 296, 304, 310, 310, 312, 319], "q = (0, 1/2, 0)": [60, 60, 73, 73, 99, 99, 106, 106, 111, 111, 122, 122, 147, 147, 160, 160, 166, 166, 178, 178, 222, 222, 241, 241, 249, 249, 277, 277, 292, 292, 300, 300, 311, 311, 315, 315], "q = (1/2, 0, 1/2)": [74, 74, 81, 81, 94, 94, 99, 99, 112, 112, 128, 128, 142, 142, 163, 163, 167, 167, 175, 175, 229, 229, 239, 239, 243, 243, 278, 278, 291, 291, 300, 300, 308, 308, 317, 317], "q = (1/2, 1/2, 1/2)": [77, 77, 83, 83, 101, 101, 109, 109, 110, 110, 126, 126, 148, 148, 151, 151, 169, 169, 172, 172, 226, 226, 240, 240, 245, 245, 290, 290, 293, 293, 305, 305, 313, 313, 313, 313], "q = (0, 1/2, 1/2)": [81, 81, 88, 88, 90, 90, 99, 99, 111, 111, 122, 122, 149, 149, 156, 156, 167, 167, 179, 179, 236, 236, 237, 237, 254, 254, 287, 287, 295, 295, 300, 300, 312, 312, 314, 314], "q = (1/2, 1/2, 0)": [81, 81, 88, 88, 99, 99, 104, 104, 115, 115, 118, 118, 146, 146, 157, 157, 165, 165, 182, 182, 228, 228, 239, 239, 257, 257, 282, 282, 293, 293, 305, 305, 308, 308, 315, 315]}, "dispersion_cm-1": {"(ζ, 0, 0)": {"ζ = 0": [0, 0, 0, 82, 82, 96, 100, 105, 108, 122, 131, 131, 147, 152, 156, 164, 164, 169, 171, 192, 219, 228, 229, 243, 246, 249, 268, 286, 289, 290, 298, 302, 303, 309, 318, 327], "ζ = 1/4*": [34, 36, 59, 82, 84, 94, 105, 106, 112, 120, 125, 130, 144, 150, 155, 163, 165, 171, 172, 194, 223, 230, 232, 240, 242, 258, 268, 288, 290, 293, 297, 303, 306, 308, 316, 324], "ζ = 1/2": [60, 61, 63, 69, 95, 102, 107, 112, 116, 117, 118, 128, 140, 151, 153, 164, 166, 170, 174, 196, 225, 232, 235, 236, 238, 267, 268, 290, 290, 295, 296, 304, 310, 310, 312, 319]}, "(0, ζ, 0)": {"ζ = 0": [0, 0, 0, 82, 82, 96, 100, 105, 111, 121, 131, 131, 147, 152, 158, 160, 168, 169, 171, 177, 219, 229, 232, 238, 246, 255, 268, 286, 289, 290, 297, 302, 303, 309, 318, 327], "ζ = 1/4*": [31, 41, 65, 82, 90, 91, 100, 102, 112, 121, 127, 127, 146, 152, 158, 159, 167, 169, 173, 179, 220, 226, 237, 241, 245, 254, 270, 284, 289, 294, 296, 305, 306, 306, 316, 323], "ζ = 1/2": [60, 60, 73, 73, 99, 99, 106, 106, 111, 111, 122, 122, 147, 147, 160, 160, 166, 166, 178, 178, 222, 222, 241, 241, 249, 249, 277, 277, 292, 292, 300, 300, 311, 311, 315, 315]}, "(0, 0, ζ)": {"ζ = 0": [0, 0, 0, 82, 82, 96, 100, 105, 108, 122, 131, 131, 147, 152, 156, 161, 164, 169, 171, 191, 220, 228, 229, 242, 246, 249, 268, 286, 289, 290, 298, 302, 303, 309, 318, 327], "ζ = 1/4*": [33, 37, 64, 75, 84, 94, 100, 104, 115, 119, 122, 127, 147, 151, 157, 159, 166, 168, 173, 190, 227, 232, 234, 245, 246, 252, 274, 284, 288, 292, 298, 301, 306, 310, 316, 322], "ζ = 1/2": [56, 56, 68, 68, 97, 97, 104, 104, 116, 116, 118, 118, 150, 150, 159, 159, 163, 163, 184, 184, 235, 235, 241, 241, 252, 252, 282, 282, 288, 288, 302, 302, 309, 309, 316, 316]}}, "density_of_states": {"bin_width_cm-1": 20, "percent_of_modes": [0, 0, 2, 5, 10, 13, 4, 10, 11, 2, 0, 8, 8, 2, 11, 14, 1]}, "mean_frequency_cm-1": 191, "mean_frequency_by_element_cm-1": {"Sn": 159, "Ir": 135, "S": 280}, "debye_temperature_of_the_mean_frequency_K": 367, "widest_gap_cm-1": 21, "branch_groups": [{"branches": 12, "range_cm-1": [0, 131], "kinetic_energy_percent": {"Ir": 54, "Sn": 43}}, {"branches": 8, "range_cm-1": [139, 196], "kinetic_energy_percent": {"Ir": 54, "Sn": 44}}, {"branches": 16, "range_cm-1": [217, 327], "kinetic_energy_percent": {"S": 71, "Sn": 21}}], "zero_point_energy_meV_per_atom": 35.6, "vibrational_free_energy_meV_per_atom": {"50 K": 35, "100 K": 32, "200 K": 15, "298 K": -12, "600 K": -137, "1000 K": -362}, "vibrational_entropy_J_per_K_mol_atoms": {"50 K": 2.8, "100 K": 9.6, "200 K": 22.0, "298 K": 30.8, "600 K": 47.5, "1000 K": 60.1}, "isochoric_heat_capacity_J_per_K_mol_atoms": {"50 K": 6.1, "100 K": 14.1, "200 K": 21.0, "298 K": 23.0, "600 K": 24.4, "1000 K": 24.8}, "isochoric_specific_heat_at_298_K_J_per_g_K": 0.201, "mean_on_site_force_constant_N_per_m": {"Sn": 205, "Ir": 241, "S": 153}, "rms_displacement_along_one_axis_at_298_K_Å": {"Sn": 0.068, "Ir": 0.061, "S": 0.069}, "rms_displacement_along_one_axis_at_0_K_Å": {"Sn": 0.033, "Ir": 0.028, "S": 0.045}, "rms_displacement_by_axis_at_298_K_Å": {"Sn": {"a": 0.069, "b": 0.066, "c": 0.065}, "Ir": {"a": 0.062, "b": 0.058, "c": 0.061}, "S": {"a": 0.07, "b": 0.068, "c": 0.07}}}, "structure": {"cell": {"a": 6.211, "b": 6.248, "c": 6.449, "beta": 114.25}, "sites": [["Sn", "4e", 0.1676, 0.1368, 0.3192], ["Ir", "4e", 0.2527, 0.5135, 0.2148], ["S", "4e", 0.3457, 0.6226, 0.6179]], "relaxed_in": "r²SCAN", "starting_structure": "a guess, made by putting other elements into a known structure and scaling its cell"}, "ground_state": {"method": "r²SCAN", "program": "dft", "energy_above_hull_meV_per_atom": 110, "magnetic_order": "none"}, "notes_on_the_results": {"notes": ["The optical frequencies at Γ are without the shift of the longitudinal modes, which takes none above the highest.", "The zone's boundary is listed only where a wave doubles the cell. The softest mode there has 59% of its kinetic energy on Ir and 34% on Sn, and moves the atoms mostly along a.", "The remaining notes are on the crystal's structure and ground state.", "The crystal lies 110 meV per atom above another structure of this formula, one from our own calculations in space group P2_1/c too but with its atoms arranged differently.", "In r²SCAN, a gap as narrow as this crystal's is often half the real one, or less."]}, "run_times": {"this_property": ["r²SCAN single point, 82 runs: from 12 s (12 atoms, 256 k-points) to 61 s (24 atoms, 128 k-points) on 16 vCPUs, summing to 53 min.", "r²SCAN DFPT permittivity and Born charges with their ground state (12 atoms, 5×5×5 k-mesh, 7×7×7 k-mesh for the density and further k-points of its own for the field's response): 2.4 min on 16 vCPUs (AMD EPYC).", "phonopy, phonon spectrum and thermal properties from given force constants (12 atoms): 4 s on 4 vCPUs (AMD EPYC).", "phonopy, phonon density of states from given force constants (12 atoms): 3 s on 4 vCPUs (AMD EPYC).", "phonopy, phonon dispersion from given force constants (12 atoms): 1 s on 4 vCPUs (AMD EPYC).", "Together these used 15 vCPU-hours."]}}